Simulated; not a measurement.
{"formula": "Gd5As2O10I", "space_group": "C2/m", "property": "phonon spectrum", "method": {"name": "harmonic phonons by finite displacements in r²SCAN", "program": "The DFT code for the forces and phonopy 4.13 for the interpolation, with our own scripts for the force constants and sums", "known_error": "In our tests of r²SCAN on magnetic insulators, mostly with a U, the highest optical frequency at Γ, without any longitudinal shift, was typically 1% from the measured one and at worst 35% (17 crystals), and the entropy, which lacks the spins' part, up to 22% too low (4)."}, "notes": ["The force constants are from frozen waves at 6 distinct wavevectors, on a superlattice that is at least 11 Å across.", "The LO–TO splitting is from Born charges and ε∞ found by perturbation theory with PBEsol, on the crystal as relaxed in PBEsol, so the longitudinal modes and the highest frequency are less sure than the rest.", "The optical frequencies at Γ are without the shift of the longitudinal modes.", "The sums over the modes are given whether or not the crystal survives to each temperature, and leave out anharmonicity, thermal expansion and the spins' part.", "An instability between the calculated wavevectors could be missed, as could a weak one to a uniform strain.", "The Debye temperature is that of a Debye spectrum with the same mean frequency, and can lie far from the usual one, which rests on the sound waves.", "The dispersion's lines are in the reciprocal axes of the conventional cell, and run from Γ up to the wave that doubles the primitive cell. A point with * is interpolated, which is least sure for the lowest branches, and can make a real mode imaginary. At ζ = 0 the longitudinal modes have their shift for that direction.", "Wavevectors q are in the reciprocal axes of the conventional cell.", "The values leave out spin–orbit coupling.", "The remaining notes are on the crystal's structure and ground state.", "The gap in r²SCAN is typically 20 to 30% too narrow, by our tests.", "r²SCAN can choose the wrong magnetic order, or give one to a crystal that really has none."], "values": {"has_imaginary_modes": false, "highest_frequency_cm-1": 790, "optical_frequencies_at_gamma_cm-1": [66, 69, 85, 88, 96, 108, 109, 109, 116, 127, 136, 137, 140, 149, 161, 162, 162, 189, 194, 199, 204, 208, 210, 223, 238, 239, 242, 293, 304, 313, 317, 319, 330, 356, 361, 377, 390, 393, 418, 430, 448, 470, 517, 537, 541, 544, 550, 617, 646, 732, 771], "highest_longitudinal_frequency_at_gamma_cm-1": 790, "frequencies_at_zone_boundary_cm-1": {"q = (0, 0, 1/2)": [31, 43, 48, 63, 71, 71, 95, 96, 104, 108, 108, 117, 121, 132, 139, 142, 146, 149, 165, 180, 191, 194, 197, 208, 211, 212, 226, 228, 245, 254, 296, 304, 310, 313, 315, 329, 356, 361, 383, 395, 404, 429, 440, 454, 517, 537, 538, 544, 548, 552, 644, 644, 738, 771], "q = (1/2, 1/2, 0)": [43, 69, 69, 77, 85, 87, 90, 95, 106, 108, 109, 116, 121, 131, 140, 144, 147, 164, 165, 172, 179, 185, 194, 197, 206, 215, 221, 247, 254, 294, 302, 321, 322, 350, 355, 365, 367, 384, 396, 401, 409, 428, 433, 469, 470, 473, 507, 520, 596, 607, 612, 641, 751, 753], "q = (1/2, 1/2, 1/2)": [46, 68, 71, 78, 84, 92, 92, 95, 100, 106, 107, 110, 127, 127, 135, 143, 156, 166, 168, 172, 172, 184, 195, 195, 211, 214, 227, 237, 254, 295, 308, 320, 324, 349, 352, 365, 370, 382, 395, 400, 414, 425, 430, 465, 471, 475, 513, 517, 598, 599, 619, 635, 750, 754], "q = (1, 0, 0)": [55, 60, 65, 68, 69, 77, 90, 97, 98, 105, 115, 115, 118, 122, 125, 141, 150, 168, 172, 173, 179, 179, 200, 202, 215, 223, 226, 226, 232, 250, 290, 296, 307, 329, 338, 341, 364, 364, 373, 377, 404, 430, 433, 467, 486, 514, 535, 539, 547, 557, 646, 678, 750, 788], "q = (1, 0, 1/2)": [56, 57, 69, 70, 70, 74, 85, 99, 107, 109, 116, 116, 116, 122, 124, 130, 142, 163, 169, 179, 180, 184, 203, 213, 219, 222, 231, 233, 238, 241, 291, 291, 308, 331, 340, 343, 358, 364, 375, 394, 399, 430, 435, 463, 485, 500, 530, 541, 545, 556, 659, 665, 754, 785]}, "dispersion_cm-1": {"(ζ, 0, 0)": {"ζ = 0": [0, 0, 0, 66, 70, 85, 91, 96, 108, 109, 109, 116, 127, 136, 137, 140, 149, 161, 162, 167, 190, 194, 199, 204, 210, 219, 223, 238, 242, 258, 293, 304, 313, 319, 330, 356, 357, 361, 377, 393, 409, 423, 430, 448, 495, 517, 537, 541, 545, 550, 646, 659, 771, 776], "ζ = 1/2*": [38, 40, 59, 68, 73, 85, 93, 94, 98, 107, 109, 119, 120, 123, 133, 140, 145, 156, 172, 174, 185, 190, 204, 206, 210, 215, 219, 229, 247, 249, 290, 302, 308, 327, 330, 348, 364, 367, 370, 384, 408, 428, 430, 455, 497, 511, 539, 541, 545, 552, 645, 668, 759, 785], "ζ = 1": [55, 60, 65, 68, 69, 77, 90, 97, 98, 105, 115, 115, 118, 122, 125, 141, 150, 168, 172, 173, 179, 179, 200, 202, 215, 223, 226, 226, 232, 250, 290, 296, 307, 329, 338, 341, 364, 364, 373, 377, 404, 430, 433, 467, 486, 514, 535, 539, 547, 557, 646, 678, 750, 788]}, "(0, ζ, 0)": {"ζ = 0": [0, 0, 0, 69, 75, 85, 88, 96, 108, 109, 109, 116, 130, 136, 137, 140, 151, 161, 162, 162, 189, 194, 199, 204, 208, 210, 223, 239, 241, 242, 297, 313, 315, 317, 330, 356, 361, 377, 384, 390, 417, 418, 430, 448, 470, 517, 541, 545, 550, 617, 619, 646, 732, 771], "ζ = 1/2*": [50, 62, 71, 77, 85, 90, 93, 99, 104, 107, 110, 112, 119, 120, 139, 147, 152, 162, 172, 173, 173, 178, 195, 197, 207, 217, 232, 239, 250, 291, 297, 327, 340, 345, 357, 357, 373, 378, 395, 402, 408, 424, 435, 457, 470, 496, 501, 516, 597, 604, 611, 650, 749, 752], "ζ = 1": [55, 60, 65, 68, 69, 77, 90, 97, 98, 105, 115, 115, 118, 122, 125, 141, 150, 168, 172, 173, 179, 179, 200, 202, 215, 223, 226, 226, 232, 250, 290, 296, 307, 329, 338, 341, 364, 364, 373, 377, 404, 430, 433, 467, 486, 514, 535, 539, 547, 557, 646, 678, 750, 788]}, "(0, 0, ζ)": {"ζ = 0": [0, 0, 0, 66, 73, 85, 89, 96, 108, 109, 110, 116, 127, 137, 138, 140, 149, 161, 162, 175, 194, 199, 202, 204, 210, 212, 223, 238, 242, 246, 293, 304, 313, 319, 319, 330, 356, 361, 377, 393, 406, 430, 442, 448, 517, 537, 539, 542, 545, 550, 639, 646, 737, 771], "ζ = 1/4*": [19, 26, 44, 58, 74, 76, 90, 101, 103, 108, 109, 116, 125, 137, 139, 139, 149, 153, 163, 178, 194, 198, 200, 203, 210, 212, 227, 228, 245, 252, 295, 304, 312, 316, 317, 330, 356, 361, 380, 394, 405, 429, 440, 452, 517, 538, 538, 544, 545, 551, 640, 646, 737, 771], "ζ = 1/2": [31, 43, 48, 63, 71, 71, 95, 96, 104, 108, 108, 117, 121, 132, 139, 142, 146, 149, 165, 180, 191, 194, 197, 208, 211, 212, 226, 228, 245, 254, 296, 304, 310, 313, 315, 329, 356, 361, 383, 395, 404, 429, 440, 454, 517, 537, 538, 544, 548, 552, 644, 644, 738, 771]}}, "density_of_states": {"bin_width_cm-1": 40, "percent_of_modes": [1, 8, 15, 9, 10, 9, 3, 4, 7, 8, 5, 3, 3, 4, 2, 2, 2, 0, 3, 1]}, "mean_frequency_cm-1": 288, "mean_frequency_by_element_cm-1": {"Gd": 132, "As": 246, "O": 395, "I": 88}, "debye_temperature_of_the_mean_frequency_K": 553, "widest_gap_cm-1": 54, "branch_groups": [{"branches": 52, "range_cm-1": [0, 678], "kinetic_energy_percent": {"O": 54, "Gd": 29, "As": 11}}, {"branches": 2, "range_cm-1": [732, 790], "kinetic_energy_percent": {"O": 90, "As": 10}}], "zero_point_energy_meV_per_atom": 53.6, "vibrational_free_energy_meV_per_atom": {"50 K": 53, "100 K": 51, "200 K": 37, "298 K": 16, "600 K": -90, "1000 K": -286}, "vibrational_entropy_J_per_K_mol_atoms": {"50 K": 2.4, "100 K": 7.7, "200 K": 17.5, "298 K": 25.1, "600 K": 40.8, "1000 K": 53.1}, "isochoric_heat_capacity_J_per_K_mol_atoms": {"50 K": 4.9, "100 K": 10.7, "200 K": 17.4, "298 K": 20.6, "600 K": 23.6, "1000 K": 24.4}, "isochoric_specific_heat_at_298_K_J_per_g_K": 0.303, "mean_on_site_force_constant_N_per_m": {"Gd": 201, "As": 403, "O": 172, "I": 71}, "rms_displacement_along_one_axis_at_298_K_Å": {"Gd": 0.072, "As": 0.074, "O": 0.091, "I": 0.108}, "rms_displacement_along_one_axis_at_0_K_Å": {"Gd": 0.032, "As": 0.037, "O": 0.058, "I": 0.042}, "rms_displacement_by_axis_at_298_K_Å": {"Gd": {"a": 0.068, "b": 0.071, "c": 0.076}, "As": {"a": 0.068, "b": 0.083, "c": 0.071}, "O": {"a": 0.084, "b": 0.09, "c": 0.101}, "I": {"a": 0.098, "b": 0.093, "c": 0.116}}}, "structure": {"cell": {"a": 12.246, "b": 5.639, "c": 9.038, "beta": 116.51}, "sites": [["Gd", "2a", 0, 0, 0], ["Gd", "4i", 0.256, 0, 0.8806], ["Gd", "4i", 0.4977, 0, 0.7126], ["As", "4i", 0.2204, 0, 0.3852], ["O", "4i", 0.365, 0, 0.3927], ["O", "8j", 0.1189, 0.2536, 0.9141], ["O", "8j", 0.1438, 0.236, 0.2399], ["I", "2c", 0, 0, 0.5]], "relaxed_in": "r²SCAN", "starting_structure": "a guess, made by putting other elements into another crystal's structure, and relaxing or resizing it with learned potentials"}, "ground_state": {"method": "r²SCAN", "program": "dft", "energy_above_hull_meV_per_atom": 0, "magnetic_order": "antiferromagnetic"}, "notes_on_the_results": {"notes": ["The zone's boundary is listed only where a wave doubles the cell. The softest mode there has 81% of its kinetic energy on Gd and 10% on O, and moves the atoms mostly along b. Gd moves furthest.", "The forces are those of its calculated antiferromagnetic order at 0 K."]}, "run_times": {"this_property": ["r²SCAN single point, 145 runs (spin-polarised): from 26 s (36 atoms, 48 k-points) to 8.1 min (72 atoms, 24 k-points) on 16 vCPUs, summing to 5.6 h.", "PBEsol single point, 2 runs (36 atoms, spin-polarised): 16 s (25 k-points) and 44 s (100 k-points) on 16 vCPUs (Intel Xeon).", "PBEsol relaxation (36 atoms, 25 k-points, spin-polarised, 7 steps): 22 s on 16 vCPUs (Intel Xeon).", "PBEsol single point with band energies, 3 runs (36 atoms, 100 k-points, spin-polarised): from 46 s (bands at 30 k-points) to 76 s (bands at 64 k-points) on 16 vCPUs (Intel Xeon), summing to 2.9 min.", "PBEsol DFPT permittivity and Born charges with their ground state (36 atoms, 30 k-points, further k-points of its own for the field's response, spin-polarised): 3.2 min on 16 vCPUs (Intel Xeon).", "phonopy, phonon spectrum and thermal properties from given force constants (18 atoms): 9 s on 4 vCPUs (AMD EPYC).", "phonopy, phonon density of states from given force constants (18 atoms): 5 s on 4 vCPUs (AMD EPYC).", "phonopy, phonon dispersion from given force constants (18 atoms): 2 s on 4 vCPUs (AMD EPYC).", "Together these used 91 vCPU-hours."]}}